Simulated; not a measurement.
{"what": "One Ar atom of 25 eV hits bare Ge(100), with buckled dimers (p(2×2)), along the normal, as an ion from a plasma would", "aimed_at": "a point 0.1 Å from the highest Ge atom", "series": "Other records change one of the energy, the projectile, the angle, the aim and the surface.", "method": "Born–Oppenheimer dynamics on r²SCAN forces from plane-wave PAW DFT in VASP, at a cutoff of 400 eV, with the PAW files Ge_d, H_GW and Ar_GW, the Γ point, Gaussian smearing of 0.08 eV and no dipole correction. Our script moved the atoms by velocity Verlet, with a varying time step. The slab was relaxed in r²SCAN, to forces of 0.02 eV/Å, and starts at rest, with no thermal or zero-point motion. The Ar arrives as a neutral atom with 25 eV far from the surface, and stands for an ion that has been neutralised on its way in. The atoms at the slab's back are on weak springs, with friction and a mass of at least 16 daltons, so that they take up the shock as a deep solid would. Atoms over 6.4 Å to the side of the first contact have a weaker friction, which takes up what would have spread sideways, unless the projectile has touched them or they're off their sites. Spin-polarised states are tried as atoms come loose. They're also tried every 70 steps while a bond is broken. If a trial's state is lower, and the atom or group that gains the moment is loose, that gets the difference back as motion, having been pulled back by too high a state. Otherwise the difference is lost. Whatever comes clear of the slab is taken out of the cell, and its energy is corrected for the rest of its way by calculating it and the slab apart. The run ends 60 fs after the last atom had 1 eV or was on its way out, or at a limit of time or steps. It goes on for up to 510 fs after the hardest collision while a halogen, or a projectile heavier than He, is driven in and most of the energy is potential, since it may then rebound. If a bond has changed, an atom other than H is over 2 Å from its place, or the slab has gained or lost an atom, it's then relaxed with its back held, which is a sudden quench.", "surface": "The slab was cut from the bulk crystal, with 7 atomic layers and an H-capped back. The lowest 2 layers and their H are held. The p(2×2) buckling stands in for the real face's closely related c(4×2). For this impact it was repeated sideways, to 2 times the area. The cell is Ge₁₁₂H₃₂, over 256 Å², and 9.7 Å thick. Here only 64 atoms count as its back, and the rest are free.", "known_errors": "This is one trajectory, and no yield or mean. The first collision changes smoothly with the aim and the energy, but what leaves and what damage stays can change wholly with a shift of a few tenths of an Å, as a real surface's vibrations would bring. The surface is undamaged, where one under a plasma is soon disordered. The electrons stay in their ground state, so an ion's neutralisation energy and any heating of the electrons are left out. The usual cells' sizes and frictions were tested with the learned potential NEP89 and a ZBL repulsion, on 780 impacts of Ar at 25 to 75 eV on 13 surfaces, against cells of about 800 to 1,500 atoms, which for the amorphous ones were wider but no deeper. The projectile's fate was the same in 97%, and the energy that it kept differed by a mean 0.4% of the impact's. Where either cell lost an atom off its top, both lost as many in about 70%. The counts of broken bonds differed by 28% of their mean. This sort of impact hasn't been checked against measurements.", "depths": "Depths count down from the host's top, which is the highest atom of its own elements in the slab at rest, outside any loose molecule, and are negative above that. Bonds are judged by distance.", "first_atoms_near_the_line_of_flight_in_r²SCAN": [{"atom": "Ge", "depth_Å": 0.0, "off_the_line_by_Å": 0.1, "bonded_to": "3 Ge", "its_shortest_bond_Å": 2.53}, {"atom": "Ge", "depth_Å": 1.61, "off_the_line_by_Å": 1.87, "bonded_to": "4 Ge", "its_shortest_bond_Å": 2.44}, {"atom": "Ge", "depth_Å": 4.6, "off_the_line_by_Å": 1.3, "bonded_to": "4 Ge", "its_shortest_bond_Å": 2.42}, {"atom": "Ge", "depth_Å": 5.92, "off_the_line_by_Å": 0.73, "bonded_to": "4 Ge", "its_shortest_bond_Å": 2.42}], "outcome_in_r²SCAN": "The Ar is reflected, and keeps 1.89 eV (7.6% of its energy). Nothing else leaves within 509 fs. The impact reaches the slab's back, so the slab wasn't relaxed.", "the_trajectory_in_r²SCAN": {"fs": 509, "steps": 192, "the_projectile's_greatest_depth_Å": -1.26, "its_closest_approaches_Å": {"Ge": 1.49}, "falls_to_a_lower_electronic_state": ["0.02 eV at 146 fs", "0.15 eV at 359 fs"], "what_came_clear": [{"what": "Ar", "through": "the top", "clear_after_fs": 83, "kinetic_energy_far_away_eV": 1.89, "degrees_from_the_normal": 19, "turned_by_degrees": 161, "cost_of_the_rest_of_its_way_when_taken_out_eV": 0.02}], "greatest_kinetic_energy_of_one_of_the_slab's_atoms_eV": {"Ge": {"in_the_trajectory": 20.29, "from_a_head-on_collision_of_two_free_atoms": 22.89}}, "where_the_energy_is_at_the_end_eV": {"the_motion_of_all_that_left": 1.89, "the_motion_of_all_that_stayed": 4.81, "potential_energy": 9.79, "taken_up_by_friction": 8.48, "lost_in_changes_of_electronic_state": 0.17, "lost_by_the_total's_error": -0.15}, "some_steps": {"columns": ["fs", "the projectile's depth, Å", "its kinetic energy, eV", "its nearest atom, Å", "the slab's kinetic energy, eV", "the potential energy, eV"], "rows": [[1.2, -3.87, 25.0, "Ge 3.87", 0.0, 0.01], [7.1, -3.22, 24.87, "Ge 3.22", 0.0, 0.13], [13.1, -2.57, 24.07, "Ge 2.58", 0.0, 0.94], [19.2, -1.93, 20.51, "Ge 1.95", 0.11, 4.38], [26.6, -1.34, 4.1, "Ge 1.49", 5.24, 15.85], [31.3, -1.27, 0.23, "Ge 1.67", 16.24, 8.5], [54.9, -1.86, 1.88, "Ge 3.62", 20.91, 2.32], [74.8, -2.43, 1.91, "Ge 4.12", 12.94, 10.32], [116.4, null, null, null, 12.9, 10.24], [494.4, null, null, null, 4.52, 10.36]]}}, "the_hardest_collision": {"about": "The step with the greatest force on the projectile, before anything had left. Its potential energy counts from the slab at rest and the projectile far away, and is a single point in each method on r²SCAN's structures. ", "fs": 26.6, "depth_Å": -1.34, "nearest_atom": "Ge", "distance_Å": 1.49, "r²SCAN_force_eV_per_Å": 56.5, "the_projectile's_kinetic_energy_eV": 4.1, "potential_energy_eV": {"r²SCAN": 15.85, "r²SCAN+rVV10": 15.7, "PBEsol": 15.14, "RPBE": 16.3}, "the_methods'_spread": "1.16 eV, which is 5% of the impact's energy"}, "starting_structure": {"about": "36 atoms at and beneath the first contact, relaxed in r²SCAN. All places are in Cartesian Å, with x and y from the aim, and z from the host's top. The line of flight crosses x = y = 0 at z = 0.00.", "cell": [[11.313, 11.313, 0.0], [-11.313, 11.313, 0.0], [0.0, 0.0, 23.7]], "r²SCAN_gap_on_these_k-points_eV": 0.29, "atoms": ["Ge -0.09 -0.03 0.00", "Ge 4.69 0.86 0.00", "Ge -0.97 -4.80 -0.01", "Ge -0.97 6.51 -0.01", "Ge -6.62 0.86 0.00", "Ge 2.99 2.54 -0.83", "Ge -4.05 3.94 -0.83", "Ge 1.61 -1.72 -0.83", "Ge -2.67 -3.12 -0.84", "Ge 0.85 1.67 -1.61", "Ge -1.91 4.81 -1.61", "Ge -1.91 -6.51 -1.61", "Ge -1.80 -0.98 -1.61", "Ge 3.74 -0.85 -1.61", "Ge 0.74 -3.85 -1.62", "Ge -4.92 1.81 -1.62", "Ge 3.86 4.68 -1.61", "Ge -4.81 -3.99 -1.61", "Ge 6.39 1.81 -1.62", "Ge -0.53 3.24 -2.95", "Ge -3.36 0.41 -2.95", "Ge 5.12 -2.42 -2.95", "Ge 2.30 -5.25 -2.95", "Ge 2.29 0.41 -3.21", "Ge -3.37 -5.26 -3.21", "Ge -0.54 -2.42 -3.21", "Ge 5.12 3.23 -3.21", "Ge -1.97 1.85 -4.41", "Ge 0.91 4.63 -4.41", "Ge -4.75 -1.03 -4.41", "Ge 3.68 -3.81 -4.41", "Ge 0.85 -0.98 -4.60", "Ge 3.73 1.80 -4.59", "Ge -1.93 -3.86 -4.59", "Ge -0.58 0.45 -5.92", "Ge 2.30 -2.43 -5.92"]}, "run_times": ["r²SCAN relaxation in VASP (144 atoms): 1,905 s on 32 vCPUs (AMD EPYC).", "single points of a free atom or molecule in VASP, in several spin states (r²SCAN) (1 atoms): 32 s on 16 vCPUs (AMD EPYC).", "a leg of a r²SCAN trajectory in VASP, 8 runs (145 atoms): 4,326 to 7,722 s each on 32 vCPUs (AMD EPYC, Intel Xeon).", "single points in VASP (r²SCAN, r²SCAN+rVV10, PBEsol, RPBE), 2 runs (144 to 145 atoms): 796 to 1,393 s each on 32 vCPUs (AMD EPYC).", "single points of a free atom or molecule in VASP, in several spin states (r²SCAN, r²SCAN+rVV10, PBEsol, RPBE) (1 atoms): 54 s on 16 vCPUs (AMD EPYC).", "r²SCAN single point in VASP, with Bader's charges by critic2 (144 atoms): 374 s on 32 vCPUs (Intel Xeon)."]}